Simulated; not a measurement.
{"formula": "La11Zn4Al9", "space_group": "Cmmm", "property": "plasma frequency and Fermi velocity", "method": {"name": "r²SCAN", "program": "The DFT code and BoltzTraP2 26.3.1", "known_error": "In our tests on 28 metals, its plasma frequencies missed the measured ones by 13% in the median and were mostly too high, most of all in the magnets Fe and FeSn, at 1.7 and 2.6 times the measured."}, "notes": ["BoltzTraP2 interpolated the bands from 414 irreducible k-points. The sums over the Fermi surface are at 300 K, without spin–orbit coupling. The plasma frequency is Drude's, unscreened. All electrons are taken to have one mean free path λ, which isn't calculated. Correlations that make electrons heavier are left out.", "These are the figures of the magnetic order that is given, and can change much with that order."], "caution": "The crystal's structure or ground state is in some doubt; see the notes after the results.", "values": {"plasma_frequency_eV": 2.15, "rms_fermi_velocity_1e5_m_per_s": 2.83, "resistivity_times_mean_free_path_1e-16_ohm_m2": 33.0, "lowest_plasma_frequency_eV": 1.51, "highest_plasma_frequency_eV": 2.87, "resistivity_times_mean_free_path_along_best_axis_1e-16_ohm_m2": 18.2, "resistivity_times_mean_free_path_along_worst_axis_1e-16_ohm_m2": 67.9, "spin_polarisation_of_current_percent": 2}, "structure": {"cell": {"a": 14.623, "b": 22.053, "c": 3.895}, "sites": [["La", "2a", 0, 0, 0], ["La", "4g", 0.3039, 0, 0], ["La", "4i", 0, 0.1615, 0], ["La", "4i", 0, 0.3714, 0], ["La", "8p", 0.2283, 0.1796, 0], ["Zn", "8q", 0.1579, 0.396, 0.5], ["Al", "2c", 0.5, 0, 0.5], ["Al", "8q", 0.0978, 0.2711, 0.5], ["Al", "8q", 0.1509, 0.0699, 0.5]], "relaxed_in": "r²SCAN", "starting_structure": "a guess, made by putting other elements into a known structure and scaling its cell"}, "ground_state": {"method": "r²SCAN", "program": "dft", "energy_above_hull_meV_per_atom": 87, "magnetic_order": "ferromagnetic", "kind_of_order_is_decided_in_this_method": false}, "notes_on_the_results": {"notes": ["The plasma frequency is 2.87 eV along c, 1.81 along a and 1.51 along b, with a root mean square of 2.15.", "The resistivity times λ is 18.2 × 10⁻¹⁶ Ω m² along c, 47.3 along a and 67.9 along b, with a harmonic mean of 33.0.", "The mean plasma frequency is 1.53 eV for the majority spin and 1.50 eV for the minority spin, which add in squares. In these sums the two spins have 0.31 and 0.26 states per eV and atom, with root-mean-square velocities of 2.75 and 2.93 × 10⁵ m/s. With one relaxation time, the current's spin polarisation is 2%, in favour of the majority spin.", "The remaining notes are on the crystal's structure and ground state.", "The magnetic order is undecided, since the lowest states are too close to rank with confidence. DFT often gives a metal weak moments that the real one lacks, so this one's may not be real."]}, "run_times": {"this_property": ["r²SCAN single point with band energies, 7 runs (24 atoms, 168 k-points, spin-polarised): from 2.3 min (bands at 33 k-points) to 8.1 min (bands at 320 k-points) on 16 vCPUs, summing to 29 min.", "BoltzTraP2, band interpolation and Boltzmann transport, 4 runs (24 atoms): from 5 s (29 bands, 33 irreducible k-points) to 8 s (30 bands, 414 irreducible k-points) on 4 vCPUs (AMD EPYC), summing to 27 s.", "Together these used 7.7 vCPU-hours."]}}